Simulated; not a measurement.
{"material": "P-3m1 GeSb₄Te₇(0001) on Pnma Ca₂Si(011)", "family": "junctions of semiconductors and insulators", "design": {"substrate": "Ca2Si", "film": "GeSb4Te7", "fit": 1}, "method": "Our DFT code. r²SCAN+rVV10 with PAW at 480 eV and a dipole correction, on two stoichiometric slabs that meet at one interface, in vacuum. A metal's slab is about 12 Å thick, and another's about 18 to 22 Å, or less in the densest crystals. The learned potential PET-MAD, with D3, thins the strained film, relaxes each slab's far face, and searches the placings of a few stored endings. It moves a magnetic metal, and some other magnets, only as a whole, and those thin as a usual metal does. For up to three pairs of endings, DFT then relaxes up to 6 Å on each side of the interface, with the rest of the film rigid, and the same atoms of each slab alone. The values are those of the pair with the highest work of separation less the cost of its two cuts, which is the potential's less what the bare slabs gain in DFT. Band edges are the unstrained bulk crystals' in HSE06, plus spin–orbit shifts from r²SCAN in VASP where an element is as heavy as Cu (in a magnet, only with Se, Br, Te or I). They are lined up by the atoms' potentials in each slab's middle, and followed to the interface along any field there. Where a metal's carriers enter r²SCAN's own bands, they are read just behind the relaxed atoms. The crystals were relaxed once beforehand in VASP's r²SCAN+rVV10, and PET-MAD ranked their faces.", "check_against_measurements": {"summary": "The valence offsets were compared with published measurements on 103 pairs, whatever face was measured, and the conduction offsets on 40, many of them derived from measured gaps. They were 0.91 and 0.93 eV off (root mean square). Half of the valence offsets were within 0.38 eV, but 19 missed by over 1 eV, and the worst by 3.9 eV. Sorted afterwards, those with a face that is said to be made neutral by a partly filled plane, or with a warning of a field, did no better than predicting no change, and those with a gap of over 6 eV were about 1.2 eV off. The work and the dipole are unchecked. About a fifth of the library was added after this comparison: most of its magnets, ordered alloys and semimetals, every crystal of over 24 atoms, and those with Pr, Nd or a noble gas.", "properties": {"valence offset": {"bar": "missed, with a mean error in a change of 0.92 eV, against a bar of 0.35 and 1.76 for predicting no change", "least_change_taken_as_resolved": "0.95 eV"}, "conduction offset": {"bar": "missed, with a mean error in a change of 0.70 eV, against a bar of 0.35 and 1.42 for predicting no change", "least_change_taken_as_resolved": "0.95 eV"}}}, "no_result": "The band edges of bulk GeSb₄Te₇ couldn't be calculated, so no DFT was run on the interface. The electrons did not reach self-consistency.", "run_times": ["r²SCAN+rVV10 potentials and edges of a bulk crystal in our DFT code, 2 runs (12 atoms): 7 to 17 s each on 16 vCPUs (AMD EPYC).", "HSE06 band edges of a bulk crystal in our DFT code, 2 runs (12 atoms): 19 to 36 s each on 16 vCPUs (AMD EPYC, Intel Xeon).", "a step, with no result: 393 s on 16 vCPUs (AMD EPYC).", "structure search with the learned potential PET-MAD and D3 (264 atoms): 419 s on 16 vCPUs (AMD EPYC)."]}